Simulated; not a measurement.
{"material": "Pnma PdGe(101) on I4/mmm Ba₄As₂O(110)", "family": "metals on semiconductors and insulators", "design": {"substrate": "Ba4As2O", "film": "PdGe", "fit": 1}, "method": "One abrupt interface between two stoichiometric slabs in vacuum, at 0 K, with the film strained to the substrate. Each crystal was relaxed beforehand in r²SCAN+rVV10 in VASP. The learned potential PET-MAD ranked its faces and endings, and with D3 chose the arrangement, and but for a ferromagnet set the film's thinning and inner displacements and each slab's far face, which DFT holds as they are. r²SCAN+rVV10 in our DFT code (PAW, 480 eV, dipole correction) relaxed up to 6 Å on each side of the interface, and the same atoms of each slab alone, for up to three pairs of endings. The values are those of the pair with the highest work of separation less what its two cuts cost in the potential. Band edges are those of the unstrained bulk crystals in HSE06, plus any spin–orbit shift from r²SCAN in VASP, lined up by the atoms' potentials in each slab's middle, and followed to the interface along any field there.", "check_against_measurements": {"summary": "The barriers were compared with published measurements on 249 pairs, whatever face was measured and with a pair's two barriers related by its measured gap, and were 0.45 eV off for electrons and 0.53 for holes (root mean square), with the largest misses on wide gaps. Their differences between two substrates under one metal beat predicting none, though for electrons only narrowly without the gaps of over 5 eV, but those between two metals on one substrate didn't: they were 0.44 eV off against 0.38, though 70% of those measured at 0.2 eV or more had the right sign. The works were compared with those of 62 pairs, mostly from liquid drops on ceramics or glass and then raised by 28% (the median by which the solid metals' calculated surface energies exceed their liquids' measured surface tensions), and were 0.76 J/m² too high on average, most of all on nitrides, SiC and diamond, and their differences were worse than predicting none (1.04 against 0.54 J/m²). The dipole is unchecked. Where two metals' barriers were calculated to differ by 0.65 eV or more, the measured difference was typically a third of that, so a ranking of metals is the calculation's, and may not hold in real contacts. The 25 electron barriers that were calculated at 0.6 eV or less, with 1.5 eV or more for holes, were 0.5 eV too low on average. About a fifth of the library was added after this comparison: most of its magnets, ordered alloys and semimetals, every crystal of over 24 atoms, and those with Pr, Nd or a noble gas. Eleven electron barriers with those metals, seven of them Cr's, were then 0.77 eV off, or 0.43 without Cr on BN, which was 2.2 eV too low. Three more were stopped unfinished.", "properties": {"electron barrier": {"bar": "missed, with an error in a change of substrate of 0.63 eV, against a bar of 0.40 and 1.31 for predicting no change", "least_change_taken_as_resolved": "0.65 eV"}, "hole barrier": {"bar": "missed, with an error in a change of substrate of 0.80 eV, against a bar of 0.40 and 1.71 for predicting no change", "least_change_taken_as_resolved": "0.8 eV"}}, "failed": {"a barrier's change between two metals on one substrate": "an error of 0.44 eV, against a bar of 0.40 and 0.38 for predicting no change", "work of separation": "an error in a change of 1.04 J/m², against a bar of 0.45 and 0.54 for predicting no change"}}, "warnings": ["Nothing tests whether the two crystals would react, or whether this interface could be grown. Other faces, endings or oxygen contents can give very different values."], "caution": "Some of these results are doubtful; see the notes after them.", "substrate": {"formula": "Ba4As2O", "space_group": "I4/mmm", "lattice_lengths_A": [5.136, 5.136, 17.242], "face": "(110)", "cells_in_the_ending": 1, "outer_planes_before_relaxing": "Ba, Ba₂As₂O at 1.8 Å", "hse06_gap_eV": 1.13, "spin_orbit_coupling_included": true, "bare_ionisation_energy_eV": 2.25, "bare_electron_affinity_eV": 1.11}, "film": {"formula": "PdGe", "space_group": "Pnma", "lattice_lengths_A": [5.766, 3.518, 6.301], "face": "(101)", "cells_in_the_ending": 1, "outer_planes_before_relaxing": "Pd₂Ge, Ge at 0.9 Å, Ge at 1.8 Å, Pd₂Ge at 2.6 Å", "bare_work_function_eV": 4.7}, "fit": "2 cells of PdGe(101) on 1 of Ba₄As₂O(110), with [010] along [1-10], in 62.6 Å² and 97 atoms; the film is strained by +3.2% and +0.9% in the plane and −1.6% along its normal", "values": {"electron_barrier_eV": 0.77, "hole_barrier_eV": 0.37, "work_of_separation_J_per_m2": 1.1, "shortest_distance_across_A": 2.5, "interface_dipole_eV": 2.82}, "standard_errors": {"work_of_separation_J_per_m2": 0.05, "electron_barrier_eV": 0.08, "hole_barrier_eV": 0.08, "interface_dipole_eV": 0.11, "shortest_distance_across_A": 0.05}, "definitions": {"electron_barrier_eV": "The substrate's conduction edge less the Fermi level.", "hole_barrier_eV": "The Fermi level less the substrate's valence edge.", "work_of_separation_J_per_m2": "The energy to part the interface into two relaxed slabs, with the film still strained.", "shortest_distance_across_A": "The shortest distance between an atom of the substrate and one of the film.", "interface_dipole_eV": "How far joining raises the film's levels against the substrate's, from where a common vacuum level puts them.", "standard_errors": "Rough allowances for tied endings, a field in a slab or charge in r²SCAN's bands. They aren't statistical, and leave out the method's own error."}, "search": ["the learned potential PET-MAD, with D3's dispersion, relaxed 32 placings of 2 pairs of endings, and has a work of separation of 1.09 J/m² for this one", "Ba₄As₂O ends, before relaxing and in one cell of its face, in Ba, Ba₂As₂O at 1.8 Å", "PdGe ends, before relaxing and in one cell of its face, in Pd₂Ge, Ge at 0.9 Å, Ge at 1.8 Å, Pd₂Ge at 2.6 Å"], "other_endings": ["in the same DFT with PdGe ending in Ge, Pd₂Ge at 0.8 Å, Pd₂Ge at 2.5 Å, which ranks 0.05 J/m² behind: electron barrier 0.60 eV, hole barrier 0.53 eV, dipole +3.03 eV and work of separation 1.01 J/m²", "another pair of endings ties with the first, in this ranking or in the potential's alone, so its values could have come first"], "bonding": "shortest distance across 2.50 Å (Ge–As, the film's atom first); contacts within 1.17 times their covalent radii and 0.7 Å of both atoms' shortest: Ge–As 1.6 per nm² at 2.50 Å, Pd–As 1.6 per nm² at 2.71 Å, Pd–Ba 6.4 per nm² at 3.04–3.65 Å, Ge–Ba 6.4 per nm² at 3.14–3.72 Å", "structure": {"cell_A": [[7.264, 0.0, 0.0], [-3.632, 8.621, 0.0], [0.0, 0.0, 50.4]], "symbols": "Ba Ba Ba As As O Ba Ba Ba Ba As As O Ba Ba Ba Ba As As O Ba Ba Ba Ba As As O Ba Ba Ba Ba As As O Ba Ba Ba Ba As As O Ba Ba Ba Ba As As O Ba Pd Pd Ge Ge Ge Ge Pd Pd Pd Pd Ge Ge Ge Ge Pd Pd Pd Pd Ge Ge Ge Ge Pd Pd Pd Pd Ge Ge Ge Ge Pd Pd Pd Pd Ge Ge Ge Ge Pd Pd Pd Pd Ge Ge Ge Ge Pd Pd", "substrate_atoms": 49, "positions_from_the_learned_potential_A": [[1.39, 8.48, 6.7], [0.07, 3.03, 8.51], [3.74, 5.65, 8.45], [0.13, 6.15, 8.51], [3.86, 2.34, 8.49], [3.34, 8.26, 8.1], [-1.67, 8.59, 9.72], [1.99, 8.6, 10.25], [3.59, 3.02, 11.89], [-0.05, 5.65, 11.93], [3.69, 6.25, 11.92], [0.09, 2.34, 11.87], [-0.05, 8.45, 11.8], [5.45, 0.0, 13.66], [1.82, 0.0, 13.66], [-0.0, 3.02, 15.47], [3.63, 5.6, 15.47], [0.0, 6.28, 15.47], [3.63, 2.34, 15.47], [0.0, 0.0, 15.47], [1.82, 0.0, 17.29], [5.45, 0.0, 17.29], [3.63, 3.02, 19.11], [-0.0, 5.6, 19.11], [3.63, 6.28, 19.11], [0.0, 2.34, 19.11], [3.63, 0.0, 19.11], [5.45, 0.0, 20.92], [1.82, 0.0, 20.92], [-0.0, 3.02, 22.74], [3.63, 5.6, 22.74], [0.0, 6.28, 22.74], [3.63, 2.34, 22.74], [0.0, 0.0, 22.74], [1.82, 0.0, 24.55], [5.45, 0.0, 24.55], [3.52, 3.15, 26.3], [-0.1, 5.65, 26.36], [3.67, 6.29, 26.25], [0.11, 2.36, 26.26], [-0.03, 8.28, 26.4], [5.7, 0.08, 27.88], [-1.51, 8.6, 28.58], [0.18, 2.99, 29.83], [3.86, 5.81, 29.95], [0.06, 6.13, 30.09], [3.89, 2.51, 29.61], [3.58, 8.43, 29.77], [5.34, 0.01, 31.43], [5.42, 0.43, 43.59], [3.6, 4.72, 43.57], [5.42, 2.95, 43.7], [1.79, 6.54, 43.07], [-0.02, 0.1, 42.03], [-0.02, 3.7, 41.37], [5.42, 1.95, 41.17], [3.61, 6.26, 41.14], [-1.84, 4.43, 39.61], [-0.02, 0.15, 39.55], [1.79, 6.95, 39.45], [5.42, 1.89, 38.74], [-0.03, 4.1, 37.87], [3.52, 7.62, 37.19], [1.72, 5.85, 36.98], [-0.01, 1.55, 37.03], [1.78, 8.34, 35.36], [0.06, 4.13, 35.36], [5.55, 2.34, 35.41], [1.63, 5.91, 34.4], [3.75, 7.84, 33.71], [-0.58, 2.97, 33.07], [3.98, 1.76, 33.72], [3.55, 5.33, 32.99], [1.79, 0.43, 43.59], [-0.03, 4.72, 43.57], [1.79, 2.95, 43.7], [-1.84, 6.54, 43.07], [3.61, 0.1, 42.03], [3.61, 3.7, 41.37], [1.79, 1.95, 41.17], [-0.02, 6.26, 41.14], [1.79, 4.43, 39.61], [3.61, 0.15, 39.55], [-1.84, 6.95, 39.45], [1.79, 1.89, 38.74], [3.6, 4.1, 37.87], [-0.03, 7.66, 37.18], [-1.83, 5.85, 37.06], [3.58, 1.54, 36.99], [-1.92, 8.39, 35.58], [3.57, 4.03, 35.49], [1.78, 2.28, 35.16], [-1.91, 5.77, 34.58], [-0.4, 7.97, 33.67], [2.98, 3.08, 31.91], [1.39, 1.27, 32.89], [-0.28, 5.55, 32.71]], "relaxed_positions_A": [[1.39, 8.48, 6.7], [0.07, 3.03, 8.51], [3.74, 5.65, 8.45], [0.13, 6.15, 8.51], [3.86, 2.34, 8.49], [3.34, 8.26, 8.1], [-1.67, 8.59, 9.72], [1.99, 8.6, 10.25], [3.59, 3.02, 11.89], [-0.05, 5.65, 11.93], [3.69, 6.25, 11.92], [0.09, 2.34, 11.87], [-0.05, 8.45, 11.8], [5.45, 0.0, 13.66], [1.82, 0.0, 13.66], [0.0, 3.02, 15.47], [3.63, 5.6, 15.47], [0.0, 6.28, 15.47], [3.63, 2.34, 15.47], [0.0, 0.0, 15.47], [1.82, 0.0, 17.29], [5.45, 0.0, 17.29], [3.63, 3.02, 19.11], [0.0, 5.6, 19.11], [3.63, 6.28, 19.11], [0.0, 2.34, 19.11], [3.63, 0.0, 19.11], [5.45, 0.0, 20.92], [1.82, 0.0, 20.92], [0.0, 3.02, 22.74], [3.63, 5.6, 22.74], [0.0, 6.28, 22.74], [3.63, 2.34, 22.74], [0.0, 0.0, 22.74], [1.82, 0.0, 24.55], [5.45, 0.0, 24.55], [3.55, 3.09, 26.33], [-0.11, 5.65, 26.3], [3.71, 6.26, 26.27], [0.09, 2.33, 26.32], [-0.04, 8.33, 26.41], [5.69, -0.09, 27.92], [-1.54, 8.6, 28.55], [0.21, 2.97, 29.74], [3.94, 5.86, 30.08], [0.2, 6.15, 29.99], [3.84, 2.54, 29.73], [3.57, 8.53, 29.83], [5.32, 0.09, 31.51], [5.45, 0.43, 43.55], [3.63, 4.72, 43.53], [5.45, 2.95, 43.66], [1.82, 6.54, 43.04], [0.01, 0.1, 42.0], [0.01, 3.7, 41.33], [5.45, 1.96, 41.14], [3.64, 6.26, 41.11], [-1.81, 4.43, 39.57], [0.01, 0.15, 39.52], [1.82, 6.95, 39.42], [5.45, 1.89, 38.71], [0.0, 4.1, 37.83], [3.6, 7.64, 37.17], [1.79, 5.85, 36.97], [-0.01, 1.58, 36.99], [1.85, 8.34, 35.44], [0.04, 4.18, 35.33], [5.59, 2.25, 35.18], [1.54, 6.03, 34.42], [3.71, 7.81, 33.72], [-0.32, 3.08, 33.02], [3.71, 1.43, 33.94], [3.39, 5.3, 33.02], [1.82, 0.43, 43.55], [0.0, 4.72, 43.53], [1.82, 2.95, 43.66], [-1.81, 6.54, 43.04], [3.64, 0.1, 42.0], [3.64, 3.7, 41.33], [1.82, 1.96, 41.14], [0.01, 6.26, 41.11], [1.82, 4.43, 39.57], [3.64, 0.15, 39.52], [-1.81, 6.95, 39.42], [1.82, 1.89, 38.71], [3.64, 4.1, 37.83], [0.01, 7.66, 37.15], [-1.8, 5.83, 37.02], [3.64, 1.55, 36.98], [-1.86, 8.38, 35.57], [3.65, 3.94, 35.44], [1.72, 2.28, 35.18], [-1.94, 5.73, 34.51], [-0.9, 7.85, 33.23], [3.06, 3.0, 32.06], [1.3, 1.25, 32.71], [-0.16, 5.54, 32.61]], "largest_force_eV_per_A": 0.045}, "notes_on_the_results": {"known_limit": "An outer plane is only partly filled on Ba₄As₂O(110) (which keeps Ba of a plane of Ba₂). Such a face's bare levels may be far from a real surface's, and so may the line-up where the crystals hardly bond. Against measurements of liquid metals on crystals with a gap, this method's works of separation did worse than predicting no change. They are those of ideal, clean faces, and can be many times the measured ones, above all on diamond, SiC and nitrides. Where a line on other endings gives only their values, their warnings weren't printed. Such an ending may have a field, charge in its bands, next to no gap or rearranged atoms, as about half of those in a test of junctions did. Our DFT code often warns that a k-mesh, which is shifted off Γ, lacks the crystal's symmetry. For 107 bulk crystals with that warning, the HSE06 gaps were within 0.1 eV of VASP's. Its effect on the slabs is untested.", "warnings": ["The interface has rearranged, moving an atom of Pd in PdGe by 2.1 Å. The work includes that, and another search could end elsewhere."]}, "run_times": ["structure search with the learned potential PET-MAD and D3 (97 atoms): 224 s on 16 vCPUs (AMD EPYC).", "r²SCAN+rVV10 potentials and edges of a bulk crystal in our DFT code (7 atoms): 6 s on 16 vCPUs (AMD EPYC).", "HSE06 band edges of a bulk crystal in our DFT code (7 atoms): 10 s on 16 vCPUs (AMD EPYC).", "r²SCAN+rVV10 relaxation of a slab in our DFT code, 5 runs (48 to 97 atoms): 48 to 491 s each on 16 vCPUs (AMD EPYC).", "r²SCAN+rVV10 single point of a slab in our DFT code, 5 runs (48 to 97 atoms): 67 to 703 s each on 16 vCPUs (AMD EPYC, Intel Xeon)."]}